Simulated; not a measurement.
{"formula": "Cs3Ge2Cl9", "space_group": "P3m1", "property": "orbital make-up of the electronic states", "method": {"name": "r²SCAN+rVV10, with Löwdin's projections of the states", "program": "our DFT code", "known_error": "In our tests on 61 crystals, our DFT code and VASP agreed within 0.05 eV on a centre and 1 point on a share nine times in ten, but another choice of orbitals often changes a share by 10 to 60% of itself, and typically moves a centre by 0.1 eV, or by 0.3 for an early metal's d and 0.7 for a metal's p."}, "notes": ["Our DFT code projects the states on free atoms' orbitals, made orthogonal by Löwdin's method, and our own script averages over energy, so counts and shares are approximate.", "A shell's centre is the mean energy of the middle 80% of its filled states, over all its element's atoms, and its marks are the means around their 10% and 90% points. Its count includes its share of the bonds, so a formally empty shell has one too.", "Energies are from the valence-band top, and states are counted down to −17 eV. A shell may have gaps between its marks, so its centre is a mean and needn't be a level. Weight in a distant band can pull a mark far out, and the centre too.", "The shares of the highest filled and the lowest empty state are means over any states that are degenerate with them. Those within 0.3 eV can differ, since a flatter band nearby can outweigh that state.", "The rest of the states lies in shells that aren't named, such as most elements' outer s, or in no orbital, as between the atoms. Most metals' empty p shells aren't projected on, so their neighbours' counts and shares take in part of that weight.", "The empty d shell of Cs isn't projected on, so the other atoms' shares take in part of that weight.", "These states are calculated without spin–orbit coupling, which would split Cs 5p.", "The remaining notes are on the crystal's structure and ground state.", "The gap of a halide in r²SCAN+rVV10 is typically 25 to 35% too narrow, by our tests."], "values": {"filled_shells": {"Cs 5p": {"electrons_per_atom": 6.0, "centre_eV": -7.01, "lower_mark_eV": -7.1, "upper_mark_eV": -6.6}, "Ge 4s": {"electrons_per_atom": 1.5, "centre_eV": -7.47, "lower_mark_eV": -15.6, "upper_mark_eV": -0.2}, "Ge 4p": {"electrons_per_atom": 1.9, "centre_eV": null, "lower_mark_eV": null, "upper_mark_eV": -2.0}, "Cl 3p": {"electrons_per_atom": 5.5, "centre_eV": -2.51, "lower_mark_eV": -4.9, "upper_mark_eV": -1.5}}, "shares_within_0.3_eV_of_the_valence_band_top_percent": {"Cl 3p": 54, "Ge 4s": 28, "Ge 4p": 15, "the rest": 3}, "shares_within_0.3_eV_of_the_conduction_band_bottom_percent": {"Cl 3p": 53, "Ge 4s": 38, "Ge 4p": 3, "the rest": 6}, "shares_of_the_highest_filled_state_percent": {"Cl 3p": 54, "Ge 4s": 28, "Ge 4p": 15, "the rest": 2}, "shares_of_the_lowest_empty_state_percent": {"Cl 3p": 51, "Ge 4s": 39, "Ge 4p": 2, "the rest": 9}}, "structure": {"cell": {"a": 7.257, "c": 9.015}, "sites": [["Cs", "1a", 0, 0, 0], ["Cs", "1b", "1/3", "2/3", 0.3307], ["Cs", "1c", "2/3", "1/3", 0.6604], ["Ge", "1a", 0, 0, 0.4647], ["Ge", "1b", "1/3", "2/3", 0.8434], ["Cl", "3d", 0.1829, 0.8171, 0.6903], ["Cl", "3d", 0.4847, 0.5153, 0.9867], ["Cl", "3d", 0.8406, 0.1594, 0.3308]], "relaxed_in": "r²SCAN+rVV10", "starting_structure": "a guess, made by putting other elements into another crystal's structure, and relaxing or resizing it with learned potentials"}, "ground_state": {"method": "r²SCAN+rVV10", "program": "our DFT code", "energy_above_hull_meV_per_atom": 0, "magnetic_order": "none"}, "notes_on_the_results": {"notes": ["Part of Ge 4p lies far down, among the s bands, which pull its lower mark down to −15.2 eV, and can pull its centre too, which comes out at −6.87 eV, so neither is given as a value.", "The highest energy at which Cs 5p holds most of the states is −6.80 eV, and the next band begins 1.75 eV above that."]}, "run_times": {"this_property": ["Our DFT code, r²SCAN+rVV10 single point with density of states (14 atoms, 48 k-points, 486-point k-mesh for the density of states): 42 s on 16 vCPUs (Intel Xeon)."]}}